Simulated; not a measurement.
{"formula": "Sm3Os2O10", "space_group": "P-1", "property": "Bader charges", "method": {"name": "r²SCAN, with Bader's analysis of the density", "program": "our DFT code", "known_error": "In our tests on ten compounds of lanthanides with 4f in the core, our DFT code's charge on the lanthanide was 0.03 to 0.08 e higher than VASP's, and no other element's differed by more."}, "notes": ["Sites are numbered by element in the order of the structure's list, and are given only where an element's atoms differ by 0.05 e or more.", "A Bader charge is not an oxidation state: in a salt it's usually smaller, and in an alloy it also counts how the atoms share the space.", "Our own script averages the atoms' charges, and gives any maximum of the density on a bond between two like atoms of a non-metal or metalloid to those atoms.", "Electrons between the atoms, as in an electride, count as an atom's unless the density has a maximum there.", "The values leave out spin–orbit coupling.", "The remaining notes are on the crystal's structure and ground state.", "Sm is calculated as trivalent, with its 4f electrons held in the core, so their moment and levels are left out. Its PAW file is pslibrary's, regenerated with an added f projector that was set by agreement with VASP.", "Without a U, r²SCAN can turn an insulating oxide or halide with moments into a metal.", "The ground state's values with spin–orbit coupling are our DFT code's without it, plus the changes that VASP finds in r²SCAN, since our DFT code can't add it with our PAW files that hold 4f electrons in the core.", "The magnetic orders were compared without spin–orbit coupling, which is strong on Os, and can change which is lowest.", "r²SCAN can give a metal moments that are too large, or that the real one lacks, and can choose the wrong order."], "caution": "The crystal's structure or ground state is in some doubt; see the notes after the results.", "values": {"mean_charges_e": {"Sm": 2.27, "Os": 2.32, "O": -1.14}, "charges_of_unlike_sites_e": {"Sm1": 2.32, "Sm2": 2.24, "O1": -1.09, "O2": -1.21, "O3": -1.2, "O4": -1.17, "O5": -1.04}, "mean_basin_volumes_Å3": {"Sm": 15.0, "Os": 9.8, "O": 12.1}}, "structure": {"cell": {"a": 5.406, "b": 5.427, "c": 7.019, "alpha": 72.38, "beta": 71.71, "gamma": 89.49}, "sites": [["Sm", "1a", 0, 0, 0], ["Sm", "2i", 0.258, 0.7497, 0.5132], ["Os", "2i", 0.3636, 0.3677, 0.1746], ["O", "2i", 0.0837, 0.5748, 0.1914], ["O", "2i", 0.1063, 0.0699, 0.2841], ["O", "2i", 0.3116, 0.3454, 0.4668], ["O", "2i", 0.3801, 0.8691, 0.7733], ["O", "2i", 0.385, 0.3209, 0.9032]], "relaxed_in": "r²SCAN", "starting_structure": "a guess, made by putting other elements into another crystal's structure, and relaxing or resizing it with learned potentials"}, "ground_state": {"method": "r²SCAN", "program": "our DFT code", "energy_above_hull_meV_per_atom": 3, "magnetic_order_without_4f_moments": "antiferromagnetic", "kind_of_order_is_decided_in_this_method": false}, "notes_on_the_results": {"notes": ["The remaining notes are on the crystal's structure and ground state.", "The crystal's relaxation began in space group C2/m with 15 atoms in the primitive cell, and didn't keep that symmetry.", "The magnetic order is undecided, since the lowest states are too close to rank with confidence.", "The pattern of the opposed spins is in doubt, since the order that was lowest in rougher runs seems to lack a change of structure by which the ground state gained.", "Against the structure on which the magnetic orders were first compared, the lowest one's relaxation strains the crystal by up to 2.4% and shifts atoms by up to 0.34 Å."]}, "run_times": {"this_property": ["Our DFT code, r²SCAN single point with Bader charges (30 atoms, 288 k-points, spin-polarised): 2.3 min on 16 vCPUs (AMD EPYC)."]}}